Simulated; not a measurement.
{"series": "Zn clusters on bare TiN(100)", "what_changes": "the number of atoms", "about": "These values are gathered from the members' own records, and the series may have further members that aren't given here. A pair of members is compared in the methods that have both. The methods disagree on it if two put it in opposite orders, each by more than any stated margin, and it's otherwise too close to tell if one is within that margin. Signs are counted likewise. A percentage is null where the mean size is within the margin. Agreement between methods doesn't show that they're right.", "quantities": [{"quantity": "binding of the last atom, against a lone adatom, in eV", "methods_and_checks": ["Slab DFT in our DFT code, on the lowest flat and heaped clusters that a search with learned potentials and DFT found. Each semilocal method relaxed those, and any hybrid's or VASP's values are single points. A positive binding is a gain. One that breaks or much stretches a bond of the slab counts as reacted, and is used only where no other was found, or where most clusters react. A cluster is heaped if an atom sits on top of others, or stands over 1.2 Å above one and clearly further from the slab, so an upright one counts. Any other is called flat, and can be tilted, puckered or even three-dimensional. Either may be a saddle. This method missed our own marks against measurements. In r²SCAN+rVV10, dimers' binding on metals had a median error of 47% (0.09 eV; always guessing the measured median gives 34%), too strong in 6 of 14, with the right sign in 10 of 11 changes over 0.1 eV. Lone atoms' binding, nearly all on metals, had a median error of 26% (0.53 eV; always guessing the measured median gives 15%), too strong in 21 of 26, with the right sign in 48 of 62 changes over 0.1 eV. Whether the flat cluster of six is the lower gave the observed wetting in 50 of 59 pairs, and wrongly said 'wets' in 9 and 'does not wet' in 0, while guessing that metals alone are wetted gets 50. No nitride, silica or passivated face was among these. The search can miss a form's lowest cluster, and the slab, its mesh or a sheet's cell can be too small. A search of twice the effort from another seed, on 25 random pairs whose surface mostly stays intact, ended over 0.1 eV lower for 8 of 129 structures and as much higher for 1 (by at most 1.2 eV, or 11% of that one's binding against free atoms). It found 6 forms that the first hadn't, and missed 3. With a denser mesh (and a metal one layer thicker) or a wider sheet, the binding per atom of 12 clusters of four against free atoms moved by at most 0.09 eV (2%). Heaped less flat moved by at most 0.11 eV (10% of its mean size), but for one case whose new search missed the lowest heap, by 2.0 eV."], "members": [{"member": "2 atoms", "note": "Its own record lists doubts.", "r²SCAN+rVV10": 0.43, "PBEsol": 0.38}, {"member": "3 atoms", "note": "Its own record lists doubts.", "r²SCAN+rVV10": 0.66, "PBEsol": 0.66}, {"member": "4 atoms", "note": "Its own record lists doubts.", "r²SCAN+rVV10": 1.09, "PBEsol": 1.03}, {"member": "5 atoms", "note": "Its own record lists doubts.", "r²SCAN+rVV10": 0.61, "PBEsol": 0.62}, {"member": "6 atoms", "note": "Its own record lists doubts.", "r²SCAN+rVV10": 1.19, "PBEsol": 1.11}], "agreement": {"margin": 0.05, "PBEsol against r²SCAN+rVV10": {"on_each_member's_sign": {"agree": 5, "disagree": 0}, "on_each_pair's_order": {"agree": 9, "disagree": 0, "too_close_to_tell": 1}, "mean_difference": -0.036, "mean_absolute_difference_as_percent_of_the_mean_size": 5.0, "mean_absolute_difference_in_changes_between_members_as_percent_of_their_mean_size": 12.0}}}, {"quantity": "energy per atom over the bulk metal, in eV", "methods_and_checks": ["Slab DFT in our DFT code, on the lowest flat and heaped clusters that a search with learned potentials and DFT found. Each semilocal method relaxed those, and any hybrid's or VASP's values are single points. A positive binding is a gain. One that breaks or much stretches a bond of the slab counts as reacted, and is used only where no other was found, or where most clusters react. A cluster is heaped if an atom sits on top of others, or stands over 1.2 Å above one and clearly further from the slab, so an upright one counts. Any other is called flat, and can be tilted, puckered or even three-dimensional. Either may be a saddle. This method missed our own marks against measurements. In r²SCAN+rVV10, dimers' binding on metals had a median error of 47% (0.09 eV; always guessing the measured median gives 34%), too strong in 6 of 14, with the right sign in 10 of 11 changes over 0.1 eV. Lone atoms' binding, nearly all on metals, had a median error of 26% (0.53 eV; always guessing the measured median gives 15%), too strong in 21 of 26, with the right sign in 48 of 62 changes over 0.1 eV. Whether the flat cluster of six is the lower gave the observed wetting in 50 of 59 pairs, and wrongly said 'wets' in 9 and 'does not wet' in 0, while guessing that metals alone are wetted gets 50. No nitride, silica or passivated face was among these. The search can miss a form's lowest cluster, and the slab, its mesh or a sheet's cell can be too small. A search of twice the effort from another seed, on 25 random pairs whose surface mostly stays intact, ended over 0.1 eV lower for 8 of 129 structures and as much higher for 1 (by at most 1.2 eV, or 11% of that one's binding against free atoms). It found 6 forms that the first hadn't, and missed 3. With a denser mesh (and a metal one layer thicker) or a wider sheet, the binding per atom of 12 clusters of four against free atoms moved by at most 0.09 eV (2%). Heaped less flat moved by at most 0.11 eV (10% of its mean size), but for one case whose new search missed the lowest heap, by 2.0 eV."], "members": [{"member": "2 atoms", "note": "Its own record lists doubts.", "r²SCAN+rVV10": 1.06, "RPBE": 0.69, "PBEsol": 1.08}, {"member": "3 atoms", "note": "Its own record lists doubts.", "r²SCAN+rVV10": 0.91, "RPBE": 0.62, "PBEsol": 0.92}, {"member": "4 atoms", "note": "Its own record lists doubts.", "r²SCAN+rVV10": 0.73, "RPBE": 0.59, "PBEsol": 0.75}, {"member": "5 atoms", "note": "Its own record lists doubts.", "r²SCAN+rVV10": 0.71, "RPBE": 0.58, "PBEsol": 0.73}, {"member": "6 atoms", "note": "Its own record lists doubts.", "r²SCAN+rVV10": 0.61, "PBEsol": 0.63}], "agreement": {"margin": 0.04, "all methods": {"on_each_member's_sign": {"agree": 5, "disagree": 0}, "on_each_pair's_order": {"agree": 7, "disagree": 0, "too_close_to_tell": 3}}, "PBEsol against r²SCAN+rVV10": {"on_each_member's_sign": {"agree": 5, "disagree": 0}, "on_each_pair's_order": {"agree": 9, "disagree": 0, "too_close_to_tell": 1}, "mean_difference": 0.018, "mean_absolute_difference_as_percent_of_the_mean_size": 2.2, "mean_absolute_difference_in_changes_between_members_as_percent_of_their_mean_size": 1.8}, "RPBE against r²SCAN+rVV10": {"on_each_member's_sign": {"agree": 4, "disagree": 0}, "on_each_pair's_order": {"agree": 3, "disagree": 0, "too_close_to_tell": 3}, "mean_difference": -0.233, "mean_absolute_difference_as_percent_of_the_mean_size": 27.3, "mean_absolute_difference_in_changes_between_members_as_percent_of_their_mean_size": 70.7}}}, {"quantity": "heaped less flat, for the whole cluster (positive if flat is lower), in eV", "methods_and_checks": ["Slab DFT in our DFT code, on the lowest flat and heaped clusters that a search with learned potentials and DFT found. Each semilocal method relaxed those, and any hybrid's or VASP's values are single points. A positive binding is a gain. One that breaks or much stretches a bond of the slab counts as reacted, and is used only where no other was found, or where most clusters react. A cluster is heaped if an atom sits on top of others, or stands over 1.2 Å above one and clearly further from the slab, so an upright one counts. Any other is called flat, and can be tilted, puckered or even three-dimensional. Either may be a saddle. This method missed our own marks against measurements. In r²SCAN+rVV10, dimers' binding on metals had a median error of 47% (0.09 eV; always guessing the measured median gives 34%), too strong in 6 of 14, with the right sign in 10 of 11 changes over 0.1 eV. Lone atoms' binding, nearly all on metals, had a median error of 26% (0.53 eV; always guessing the measured median gives 15%), too strong in 21 of 26, with the right sign in 48 of 62 changes over 0.1 eV. Whether the flat cluster of six is the lower gave the observed wetting in 50 of 59 pairs, and wrongly said 'wets' in 9 and 'does not wet' in 0, while guessing that metals alone are wetted gets 50. No nitride, silica or passivated face was among these. The search can miss a form's lowest cluster, and the slab, its mesh or a sheet's cell can be too small. A search of twice the effort from another seed, on 25 random pairs whose surface mostly stays intact, ended over 0.1 eV lower for 8 of 129 structures and as much higher for 1 (by at most 1.2 eV, or 11% of that one's binding against free atoms). It found 6 forms that the first hadn't, and missed 3. With a denser mesh (and a metal one layer thicker) or a wider sheet, the binding per atom of 12 clusters of four against free atoms moved by at most 0.09 eV (2%). Heaped less flat moved by at most 0.11 eV (10% of its mean size), but for one case whose new search missed the lowest heap, by 2.0 eV."], "members": [{"member": "4 atoms", "note": "Its own record lists doubts.", "r²SCAN+rVV10": 0.49, "RPBE": -0.27, "PBEsol": 0.35}, {"member": "5 atoms", "note": "Its own record lists doubts.", "r²SCAN+rVV10": 0.09, "RPBE": 0.04, "PBEsol": -0.05}, {"member": "6 atoms", "note": "Its own record lists doubts.", "r²SCAN+rVV10": 0.38, "PBEsol": 0.3}], "agreement": {"margin": 0.05, "all methods": {"on_each_member's_sign": {"agree": 1, "disagree": 1, "too_close_to_tell": 1}, "on_each_pair's_order": {"agree": 1, "disagree": 1, "too_close_to_tell": 1}}, "PBEsol against r²SCAN+rVV10": {"on_each_member's_sign": {"agree": 2, "disagree": 0, "too_close_to_tell": 1}, "on_each_pair's_order": {"agree": 2, "disagree": 0, "too_close_to_tell": 1}, "mean_difference": -0.12, "mean_absolute_difference_as_percent_of_the_mean_size": 37.5, "mean_absolute_difference_in_changes_between_members_as_percent_of_their_mean_size": 15.0}, "RPBE against r²SCAN+rVV10": {"on_each_member's_sign": {"agree": 0, "disagree": 1, "too_close_to_tell": 1}, "on_each_pair's_order": {"agree": 0, "disagree": 1}, "mean_difference": -0.405, "mean_absolute_difference_as_percent_of_the_mean_size": 139.7, "mean_absolute_difference_in_changes_between_members_as_percent_of_their_mean_size": 177.5}}}]}